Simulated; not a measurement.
{"formula": "NaVP2S6", "space_group": "Fdd2", "property": "magnetic ground state among collinear orders", "method": {"name": "r²SCAN", "program": "dft", "known_error": "On insulators without a U in our tests, it told rightly whether a magnet has a net moment or is an antiferromagnet in 124 of 135, missed measured ordered moments by 0.4 μB on average, and gave an order to 9 of 22 that really have none. Its competing phases and elements may have used any of our builds. Put on one zero, their energies agreed within 0.13 meV per atom in nine of ten, but about one magnetic run in fifty ended in another state."}, "notes": ["The moments are spins alone, and a site's is that within a sphere whose radius is about 0.4 of its atom's shortest bond."], "caution": "Some of these results are doubtful; see the notes after them.", "structure": {"cell": {"a": 8.082, "b": 11.127, "c": 21.215}, "sites": [["Na", "8a", 0, 0, 0], ["V", "8a", 0, 0, 0.3362], ["P", "16b", 0.112, 0.4419, 0.6726], ["S", "16b", 0.0073, 0.2776, 0.8468], ["S", "16b", 0.0279, 0.2345, 0.5055], ["S", "16b", 0.0275, 0.2705, 0.6628]], "relaxed_in": "r²SCAN", "starting_structure": "a guess, made by putting other elements into another crystal's structure, and relaxing or resizing it with learned potentials"}, "values": {"magnetic_order": "ferromagnetic", "kind_of_order_is_decided_in_this_method": true, "net_moment_μB_per_formula_unit": 2.0, "magnetisation_T": 0.098, "site_moments_μB": {"V": 1.73}, "list_of_orders": [{"order": "parallel spins", "energy_meV_per_magnetic_atom": 0}, {"order": "spins opposed in half of the V–V pairs at 6.32 Å and half at 6.88 Å", "energy_meV_per_magnetic_atom": 2.0}, {"order": "spins opposed in half of the V–V pairs at 6.32 Å and none at 6.88 Å", "energy_meV_per_magnetic_atom": 2.0}, {"order": "spins opposed in half of the V–V pairs at 6.32 Å and all at 6.88 Å", "energy_meV_per_magnetic_atom": 3.1}, {"order": "spins opposed in all of the V–V pairs at 6.32 Å and none at 6.88 Å", "energy_meV_per_magnetic_atom": 4.0}]}, "ground_state": {"method": "r²SCAN", "program": "dft", "energy_above_hull_meV_per_atom": 0}, "notes_on_the_results": {"notes": ["By their coarse meshes of k-points, the list's energies can be several meV off.", "This is the lowest state found from seven collinear starts. The list's distances and energies, per V, are from rougher runs with fewer k-points, on the structure relaxed from parallel spins. With the full k-points, and relaxed only where that promised a gain, the best other state (spins opposed in half of the pairs at 6.32 Å and none at 6.88 Å) lies 2.0 meV per V higher. The list leaves out further states, from +3.5 up.", "Without a U, the gap in r²SCAN of a compound with moments on an open d shell can be several times too narrow."]}}